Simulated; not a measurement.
{"series": "Guests in Ta₅N₆, on the Ta site", "what_changes": "the guest", "about": "These values are gathered from the members' own records, and the series may have further members that aren't given here. A pair of members is compared in the methods that have both. The methods disagree on it if two put it in opposite orders, each by more than any stated margin, and it's otherwise too close to tell if one is within that margin. Signs are counted likewise. A percentage is null where the mean size is within the margin. Agreement between methods doesn't show that they're right.", "quantities": [{"quantity": "the solution energy from the guest's element, with the replaced atom going to its own pure element, in eV", "methods_and_checks": ["Calculated in the DFT code at 0 K, at r²SCAN's structures, which began from a learned potential's search. The other methods are single points. These solution energies haven't been checked against measurements."], "members": [{"member": "Li", "note": "Its own record lists a doubt.", "r²SCAN": -1.77, "PBEsol": -0.98, "RPBE": -1.62, "optB86b-vdW": -1.25}, {"member": "Be", "note": "Its own record lists a doubt.", "r²SCAN": -0.12, "PBEsol": 0.42, "RPBE": -0.1, "optB86b-vdW": 0.19}, {"member": "Na", "note": "Its own record lists a doubt.", "r²SCAN": -0.21, "PBEsol": 0.67, "RPBE": 0.15, "optB86b-vdW": 0.33}, {"member": "Mg", "note": "Its own record lists a doubt.", "r²SCAN": -1.54, "PBEsol": -0.86, "RPBE": -1.24, "optB86b-vdW": -1.13}, {"member": "Al", "note": "Its own record lists a doubt.", "r²SCAN": -0.81, "PBEsol": -0.41, "RPBE": -0.59, "optB86b-vdW": -0.57}, {"member": "Si", "note": "Its own record lists a doubt.", "r²SCAN": 1.98, "PBEsol": 1.78, "RPBE": 1.86, "optB86b-vdW": 1.93}, {"member": "K", "note": "Its own record lists a doubt.", "r²SCAN": 3.58, "PBEsol": 4.04, "RPBE": 3.8, "optB86b-vdW": 3.7}, {"member": "Ca", "note": "Its own record lists a doubt.", "r²SCAN": -0.84, "PBEsol": -0.41, "RPBE": -0.56, "optB86b-vdW": -0.68}, {"member": "Sc", "note": "Its own record lists a doubt.", "r²SCAN": -2.95, "PBEsol": -2.52, "RPBE": -2.6, "optB86b-vdW": -2.67}, {"member": "Ti", "note": "Its own record lists a doubt.", "r²SCAN": -1.9, "PBEsol": -1.65, "RPBE": -1.68, "optB86b-vdW": -1.71}, {"member": "V", "note": "Its own record lists a doubt.", "r²SCAN": -0.98, "PBEsol": -0.05, "RPBE": -0.43, "optB86b-vdW": -0.22}, {"member": "Cr", "note": "Its own record lists a doubt.", "r²SCAN": 0.15, "PBEsol": 1.07, "RPBE": 0.61, "optB86b-vdW": 0.88}, {"member": "Mn", "note": "Its own record lists a doubt.", "r²SCAN": 0.18, "PBEsol": 1.46, "RPBE": 0.74, "optB86b-vdW": 1.19}, {"member": "Fe", "note": "Its own record lists a doubt.", "r²SCAN": 1.15, "PBEsol": 1.96, "RPBE": 1.39, "optB86b-vdW": 1.75}, {"member": "Co", "note": "Its own record lists a doubt.", "r²SCAN": 0.9, "PBEsol": 2.07, "RPBE": 1.38, "optB86b-vdW": 1.81}, {"member": "Ni", "note": "Its own record lists a doubt.", "r²SCAN": 1.45, "PBEsol": 2.4, "RPBE": 1.85, "optB86b-vdW": 2.22}, {"member": "Cu", "note": "Its own record lists a doubt.", "r²SCAN": 1.63, "PBEsol": 2.29, "RPBE": 1.73, "optB86b-vdW": 2.08}, {"member": "Zn", "note": "Its own record lists a doubt.", "r²SCAN": 1.13, "PBEsol": 1.73, "RPBE": 1.35, "optB86b-vdW": 1.58}, {"member": "Ga", "note": "Its own record lists a doubt.", "r²SCAN": 1.84, "PBEsol": 2.15, "RPBE": 1.97, "optB86b-vdW": 2.13}, {"member": "Ge", "note": "Its own record lists a doubt.", "r²SCAN": 3.78, "PBEsol": 3.58, "RPBE": 3.44, "optB86b-vdW": 3.62}, {"member": "Y", "note": "Its own record lists a doubt.", "r²SCAN": -1.4, "PBEsol": -1.09, "RPBE": -1.26, "optB86b-vdW": -1.26}, {"member": "Zr", "note": "Its own record lists a doubt.", "r²SCAN": -1.78, "PBEsol": -1.59, "RPBE": -1.66, "optB86b-vdW": -1.66}, {"member": "Nb", "note": "Its own record lists a doubt.", "r²SCAN": -0.09, "PBEsol": -0.06, "RPBE": -0.09, "optB86b-vdW": -0.07}, {"member": "Mo", "note": "Its own record lists a doubt.", "r²SCAN": 1.17, "PBEsol": 1.57, "RPBE": 1.28, "optB86b-vdW": 1.44}, {"member": "Ru", "note": "Its own record lists a doubt.", "r²SCAN": 2.47, "PBEsol": 3.0, "RPBE": 2.62, "optB86b-vdW": 2.84}, {"member": "Rh", "note": "Its own record lists a doubt.", "r²SCAN": 2.87, "PBEsol": 3.68, "RPBE": 3.05, "optB86b-vdW": 3.48}, {"member": "Pd", "note": "Its own record lists a doubt.", "r²SCAN": 3.17, "PBEsol": 3.77, "RPBE": 3.11, "optB86b-vdW": 3.56}, {"member": "Ag", "note": "Its own record lists a doubt.", "r²SCAN": 3.58, "PBEsol": 4.12, "RPBE": 3.59, "optB86b-vdW": 3.95}, {"member": "Cd", "note": "Its own record lists a doubt.", "r²SCAN": 3.07, "PBEsol": 3.6, "RPBE": 3.25, "optB86b-vdW": 3.47}, {"member": "In", "note": "Its own record lists a doubt.", "r²SCAN": 3.18, "PBEsol": 3.64, "RPBE": 3.45, "optB86b-vdW": 3.6}, {"member": "Sn", "note": "Its own record lists a doubt.", "r²SCAN": 4.35, "PBEsol": 4.54, "RPBE": 4.38, "optB86b-vdW": 4.56}, {"member": "Sb", "note": "Its own record lists a doubt.", "r²SCAN": 6.02, "PBEsol": 5.73, "RPBE": 5.5, "optB86b-vdW": 5.76}, {"member": "La", "note": "Its own record lists a doubt.", "r²SCAN": 1.63, "PBEsol": 1.74, "RPBE": 1.33, "optB86b-vdW": 1.55}, {"member": "Hf", "note": "Its own record lists a doubt.", "r²SCAN": -1.97, "PBEsol": -1.71, "RPBE": -1.74, "optB86b-vdW": -1.78}, {"member": "W", "note": "Its own record lists a doubt.", "r²SCAN": 1.99, "PBEsol": 2.16, "RPBE": 1.99, "optB86b-vdW": 2.07}, {"member": "Re", "note": "Its own record lists a doubt.", "r²SCAN": 2.57, "PBEsol": 2.98, "RPBE": 2.69, "optB86b-vdW": 2.85}, {"member": "Os", "note": "Its own record lists a doubt.", "r²SCAN": 3.57, "PBEsol": 3.95, "RPBE": 3.63, "optB86b-vdW": 3.81}, {"member": "Ir", "note": "Its own record lists a doubt.", "r²SCAN": 4.37, "PBEsol": 4.64, "RPBE": 4.32, "optB86b-vdW": 4.54}, {"member": "Pt", "note": "Its own record lists a doubt.", "r²SCAN": 4.39, "PBEsol": 5.13, "RPBE": 4.17, "optB86b-vdW": 4.82}, {"member": "Au", "note": "Its own record lists a doubt.", "r²SCAN": 5.41, "PBEsol": 5.75, "RPBE": 5.16, "optB86b-vdW": 5.59}, {"member": "Bi", "note": "Its own record lists a doubt.", "r²SCAN": 6.86, "PBEsol": 6.66, "RPBE": 6.3, "optB86b-vdW": 6.58}], "agreement": {"margin": 0.05, "PBEsol against r²SCAN": {"on_each_member's_sign": {"agree": 38, "disagree": 2, "too_close_to_tell": 1}, "on_each_pair's_order": {"agree": 765, "disagree": 29, "too_close_to_tell": 26}, "mean_difference": 0.46, "mean_absolute_difference_as_percent_of_the_mean_size": 21.8, "mean_absolute_difference_in_changes_between_members_as_percent_of_their_mean_size": 14.7}, "RPBE against r²SCAN": {"on_each_member's_sign": {"agree": 40, "disagree": 1}, "on_each_pair's_order": {"agree": 781, "disagree": 13, "too_close_to_tell": 26}, "mean_difference": 0.108, "mean_absolute_difference_as_percent_of_the_mean_size": 9.8, "mean_absolute_difference_in_changes_between_members_as_percent_of_their_mean_size": 10.3}, "optB86b-vdW against r²SCAN": {"on_each_member's_sign": {"agree": 39, "disagree": 2}, "on_each_pair's_order": {"agree": 775, "disagree": 21, "too_close_to_tell": 24}, "mean_difference": 0.312, "mean_absolute_difference_as_percent_of_the_mean_size": 15.3, "mean_absolute_difference_in_changes_between_members_as_percent_of_their_mean_size": 11.7}}}]}